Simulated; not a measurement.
{"series": "Wet etching by ClO⁻, as an oxidant, with 3 further water molecules: A bond at a corner of a ten-atom cage cut from silicon and capped with H, as on a (111) face", "what_changes": "the centre's groups", "about": "These values are gathered from the members' own records, and the series may have further members that aren't given here. A pair of members is compared in the methods that have both. The methods disagree on it if two put it in opposite orders, each by more than any stated margin, and it's otherwise too close to tell if one is within that margin. Signs are counted likewise. A percentage is null where the mean size is within the margin. Agreement between methods doesn't show that they're right.", "quantities": [{"quantity": "the free-energy barrier at 25 °C, in kJ/mol, as the largest rise from the separate reactants, their complex or an intermediate", "methods_and_checks": ["Each cluster is a free molecule, whose name gives the bond that breaks after a dash, or as atoms 1 and 2 of its SMILES, and one step's rate isn't a film's etch rate. The functionals' values are def2-TZVPD single points by PySCF 2.15.1, in SMD water unless another continuum is named, on B3LYP-D4's structures, which a learned potential proposed, and with B3LYP-D4's vibrations. Any CCSD(T) is Psi4 1.11's DLPNO, with MP2's correction to the basis limit and ωB97M-V's solvation. The separate reactants are the cluster alone, and the etchant with its waters, each at 1 mol/L but for water, which is pure. Every method's barrier is along the path whose top is the lowest found by ωB97M-V, though it may start from a minimum beside that path, and every method's highest free energy is on that same path, which needn't be the lowest by the other methods. These calculations missed their check against measurements. ωB97M-V's barriers are 13 kJ/mol (17%) off on average for molecules in water, and order 49 of 53 clearly different pairs rightly, but its differences are about as far off as the measured ones are large. Against films' etch rates it's 27 kJ/mol (30%) off for Si, Ge and their compounds, and 44 (54%) too low for metals' oxides. It orders only 24 of 35 clear pairs of films rightly, and wrongly makes nitride faster than silica in dilute HF, and Ge slower than Si in H₂O₂.", "The products' complex is the lowest oxidised form that was found, which may lie further steps beyond the last saddle.", "The search sought only the transfer of the oxidant's O, and not of its Cl, which may be much faster."], "members": [{"member": "SiH–Si at a corner of a ten-atom cage cut from silicon and capped with H, as on a (111) face", "note": "Oxidation in several steps.", "ωB97M-V": 61.1, "PBE0-D3(BJ)": 52.6, "r²SCAN-D4": 43.1, "LC-ωPBE-D3(BJ)": 89.7, "ωB97M-V in C-PCM": 58.2}, {"member": "Si(OH)–Si at a corner of a ten-atom cage cut from silicon and capped with H, as on a (111) face", "note": "Oxidation in one step.", "ωB97M-V": 36.1, "PBE0-D3(BJ)": 42.7, "r²SCAN-D4": 35.4, "LC-ωPBE-D3(BJ)": 47.5, "ωB97M-V in C-PCM": 35.9}, {"member": "SiF–Si at a corner of a ten-atom cage cut from silicon and capped with H, as on a (111) face", "note": "Oxidation in several steps. Its record lists a doubt.", "ωB97M-V": 40.9, "PBE0-D3(BJ)": 45.7, "r²SCAN-D4": 42.7, "LC-ωPBE-D3(BJ)": 52.4, "ωB97M-V in C-PCM": 41.0}], "agreement": {"margin": 4.0, "all methods": {"on_each_member's_sign": {"agree": 3, "disagree": 0}, "on_each_pair's_order": {"agree": 1, "disagree": 0, "too_close_to_tell": 2}}, "PBE0-D3(BJ) against ωB97M-V": {"on_each_member's_sign": {"agree": 3, "disagree": 0}, "on_each_pair's_order": {"agree": 2, "disagree": 0, "too_close_to_tell": 1}, "mean_difference": 0.967, "mean_absolute_difference_as_percent_of_the_mean_size": 14.4, "mean_absolute_difference_in_changes_between_members_as_percent_of_their_mean_size": 60.4}, "r²SCAN-D4 against ωB97M-V": {"on_each_member's_sign": {"agree": 3, "disagree": 0}, "on_each_pair's_order": {"agree": 2, "disagree": 0, "too_close_to_tell": 1}, "mean_difference": -5.63, "mean_absolute_difference_as_percent_of_the_mean_size": 14.8, "mean_absolute_difference_in_changes_between_members_as_percent_of_their_mean_size": 79.2}, "LC-ωPBE-D3(BJ) against ωB97M-V": {"on_each_member's_sign": {"agree": 3, "disagree": 0}, "on_each_pair's_order": {"agree": 3, "disagree": 0}, "mean_difference": 17.2, "mean_absolute_difference_as_percent_of_the_mean_size": 37.3, "mean_absolute_difference_in_changes_between_members_as_percent_of_their_mean_size": 68.8}, "ωB97M-V in C-PCM against ωB97M-V": {"on_each_member's_sign": {"agree": 3, "disagree": 0}, "on_each_pair's_order": {"agree": 3, "disagree": 0}, "mean_difference": -1.0, "mean_absolute_difference_as_percent_of_the_mean_size": 2.3, "mean_absolute_difference_in_changes_between_members_as_percent_of_their_mean_size": 12.0}}}, {"quantity": "the path's highest free energy above the separate reactants at 25 °C, in kJ/mol", "methods_and_checks": ["Each cluster is a free molecule, whose name gives the bond that breaks after a dash, or as atoms 1 and 2 of its SMILES, and one step's rate isn't a film's etch rate. The functionals' values are def2-TZVPD single points by PySCF 2.15.1, in SMD water unless another continuum is named, on B3LYP-D4's structures, which a learned potential proposed, and with B3LYP-D4's vibrations. Any CCSD(T) is Psi4 1.11's DLPNO, with MP2's correction to the basis limit and ωB97M-V's solvation. The separate reactants are the cluster alone, and the etchant with its waters, each at 1 mol/L but for water, which is pure. Every method's barrier is along the path whose top is the lowest found by ωB97M-V, though it may start from a minimum beside that path, and every method's highest free energy is on that same path, which needn't be the lowest by the other methods. These calculations missed their check against measurements. ωB97M-V's barriers are 13 kJ/mol (17%) off on average for molecules in water, and order 49 of 53 clearly different pairs rightly, but its differences are about as far off as the measured ones are large. Against films' etch rates it's 27 kJ/mol (30%) off for Si, Ge and their compounds, and 44 (54%) too low for metals' oxides. It orders only 24 of 35 clear pairs of films rightly, and wrongly makes nitride faster than silica in dilute HF, and Ge slower than Si in H₂O₂.", "The products' complex is the lowest oxidised form that was found, which may lie further steps beyond the last saddle.", "The search sought only the transfer of the oxidant's O, and not of its Cl, which may be much faster."], "members": [{"member": "SiH–Si at a corner of a ten-atom cage cut from silicon and capped with H, as on a (111) face", "ωB97M-V": 61.1, "PBE0-D3(BJ)": 52.6, "r²SCAN-D4": 43.1, "LC-ωPBE-D3(BJ)": 89.7, "ωB97M-V in C-PCM": 58.2}, {"member": "Si(OH)–Si at a corner of a ten-atom cage cut from silicon and capped with H, as on a (111) face", "ωB97M-V": 36.1, "PBE0-D3(BJ)": 42.7, "r²SCAN-D4": 35.4, "LC-ωPBE-D3(BJ)": 47.5, "ωB97M-V in C-PCM": 35.9}, {"member": "SiF–Si at a corner of a ten-atom cage cut from silicon and capped with H, as on a (111) face", "ωB97M-V": 40.9, "PBE0-D3(BJ)": 45.7, "r²SCAN-D4": 42.7, "LC-ωPBE-D3(BJ)": 52.4, "ωB97M-V in C-PCM": 41.0}], "agreement": {"margin": 4.0, "all methods": {"on_each_member's_sign": {"agree": 3, "disagree": 0}, "on_each_pair's_order": {"agree": 1, "disagree": 0, "too_close_to_tell": 2}}, "PBE0-D3(BJ) against ωB97M-V": {"on_each_member's_sign": {"agree": 3, "disagree": 0}, "on_each_pair's_order": {"agree": 2, "disagree": 0, "too_close_to_tell": 1}, "mean_difference": 0.967, "mean_absolute_difference_as_percent_of_the_mean_size": 14.4, "mean_absolute_difference_in_changes_between_members_as_percent_of_their_mean_size": 60.4}, "r²SCAN-D4 against ωB97M-V": {"on_each_member's_sign": {"agree": 3, "disagree": 0}, "on_each_pair's_order": {"agree": 2, "disagree": 0, "too_close_to_tell": 1}, "mean_difference": -5.63, "mean_absolute_difference_as_percent_of_the_mean_size": 14.8, "mean_absolute_difference_in_changes_between_members_as_percent_of_their_mean_size": 79.2}, "LC-ωPBE-D3(BJ) against ωB97M-V": {"on_each_member's_sign": {"agree": 3, "disagree": 0}, "on_each_pair's_order": {"agree": 3, "disagree": 0}, "mean_difference": 17.2, "mean_absolute_difference_as_percent_of_the_mean_size": 37.3, "mean_absolute_difference_in_changes_between_members_as_percent_of_their_mean_size": 68.8}, "ωB97M-V in C-PCM against ωB97M-V": {"on_each_member's_sign": {"agree": 3, "disagree": 0}, "on_each_pair's_order": {"agree": 3, "disagree": 0}, "mean_difference": -1.0, "mean_absolute_difference_as_percent_of_the_mean_size": 2.3, "mean_absolute_difference_in_changes_between_members_as_percent_of_their_mean_size": 12.0}}}]}